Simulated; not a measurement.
{"material": "Fm-3m NbC(100) on Fm-3m Li₂O(111)", "family": "metals on semiconductors and insulators", "design": {"substrate": "Li2O", "film": "NbC", "fit": 1}, "method": "One abrupt interface between two stoichiometric slabs in vacuum, at 0 K, with the film strained to the substrate. Indices are on the axes of each space group's standard setting. Each crystal was relaxed beforehand in r²SCAN+rVV10 in VASP. The learned potential PET-MAD ranked its faces and endings, and with D3 chose the arrangement, and but for magnetic metals and some other magnets set the film's thinning and inner displacements and each slab's far face, which DFT holds as they are. r²SCAN+rVV10 in our DFT code (PAW, 480 eV, dipole correction) relaxed up to 6 Å on each side of the interface, and the same atoms of each slab alone, for up to three pairs of endings. The values are those of the pair with the highest work of separation less the cost of its two cuts, which is the potential's less what the bare slabs gain in DFT. Band edges are those of the unstrained bulk crystals in HSE06, plus any spin–orbit shift from r²SCAN in VASP, lined up by the atoms' potentials in each slab's middle, and followed to the interface along any field there.", "check_against_measurements": {"summary": "The barriers were compared with published measurements on 249 pairs, whatever face was measured and with a pair's two barriers related by its measured gap, and were 0.45 eV off for electrons and 0.53 for holes (root mean square), with the largest misses on wide gaps. Their differences between two substrates under one metal beat predicting none, though for electrons only narrowly without the gaps of over 5 eV, but those between two metals on one substrate didn't: they were 0.44 eV off against 0.38, though 70% of those measured at 0.2 eV or more had the right sign. The works were compared with those of 62 pairs, mostly from liquid drops on ceramics or glass and then raised by 28% (the median by which the solid metals' calculated surface energies exceed their liquids' measured surface tensions), and were 0.76 J/m² too high on average, most of all on nitrides, SiC and diamond, and their differences were worse than predicting none (1.04 against 0.54 J/m²). The dipole is unchecked. Where two metals' barriers were calculated to differ by 0.65 eV or more, the measured difference was typically a third of that, so a ranking of metals is the calculation's, and may not hold in real contacts. The 25 electron barriers that were calculated at 0.6 eV or less, with 1.5 eV or more for holes, were 0.5 eV too low on average. About a fifth of the library was added after this comparison: most of its magnets, ordered alloys and semimetals, every crystal of over 24 atoms, and those with Pr, Nd or a noble gas. Eleven electron barriers with those metals, seven of them Cr's, were then 0.77 eV off, or 0.43 without Cr on BN, which was 2.2 eV too low. Three more were stopped unfinished.", "properties": {"electron barrier": {"bar": "missed, with an error in a change of substrate of 0.63 eV, against a bar of 0.40 and 1.31 for predicting no change", "least_change_taken_as_resolved": "0.65 eV"}, "hole barrier": {"bar": "missed, with an error in a change of substrate of 0.80 eV, against a bar of 0.40 and 1.71 for predicting no change", "least_change_taken_as_resolved": "0.8 eV"}}, "failed": {"a barrier's change between two metals on one substrate": "an error of 0.44 eV, against a bar of 0.40 and 0.38 for predicting no change", "work of separation": "an error in a change of 1.04 J/m², against a bar of 0.45 and 0.54 for predicting no change"}}, "warnings": ["Nothing tests how far the two crystals would react in time, or whether this interface could be grown. Other faces, endings or oxygen contents can give very different values."], "caution": "Some of these results are doubtful; see the notes after them.", "substrate": {"formula": "Li2O", "space_group": "Fm-3m", "lattice_lengths_A": [4.565, 4.565, 4.565], "face": "(111)", "cells_in_the_ending": 1, "outer_planes_before_relaxing": "Li, O at 0.7 Å, Li at 1.3 Å, Li at 2.6 Å", "on_the_relaxed_bare_face": "each element's outermost atom lies at a depth of 0.0 Å for Li and 0.6 Å for O", "hse06_gap_eV": 6.67, "r2scan_rvv10_gap_without_spin_orbit_coupling_eV": 5.72, "spin_orbit_coupling_included": false, "bare_ionisation_energy_eV": 4.97, "bare_electron_affinity_eV": -1.69}, "film": {"formula": "NbC", "space_group": "Fm-3m", "lattice_lengths_A": [4.475, 4.475, 4.475], "face": "(100)", "cells_in_the_ending": 1, "outer_planes_before_relaxing": "NbC, NbC at 2.2 Å", "on_the_relaxed_bare_face": "each element's outermost atom lies at a depth of 0.0 Å for C and 0.2 Å for Nb", "note": "The lattice lengths are the unstrained crystal's, and the bare levels the strained film's.", "bare_work_function_eV": 3.77}, "fit": "7 cells of NbC(100) on 8 of Li₂O(111), with [011] along [10-1], in 72.2 Å² and 252 atoms; the film is strained by +2.0% and +1.0% in the plane and −0.2% along its normal", "values": {"electron_barrier_eV": 3.81, "hole_barrier_eV": 2.86, "work_of_separation_J_per_m2": 0.6, "shortest_distance_across_A": 2.1, "interface_dipole_eV": 1.65}, "standard_errors": {}, "definitions": {"electron_barrier_eV": "The substrate's conduction edge less the Fermi level.", "hole_barrier_eV": "The Fermi level less the substrate's valence edge.", "work_of_separation_J_per_m2": "The energy to part the interface into two relaxed slabs, with the film still strained.", "shortest_distance_across_A": "The shortest distance between an atom of the substrate and one of the film.", "interface_dipole_eV": "How far joining raises the film's levels against the substrate's, from where a common vacuum level puts them."}, "search": ["the learned potential PET-MAD, with D3's dispersion, relaxed 32 placings, and has a work of separation of 0.83 J/m² for this one", "Li₂O ends, before relaxing and in one cell of its face, in Li, O at 0.7 Å, Li at 1.3 Å, Li at 2.6 Å", "NbC ends, before relaxing and in one cell of its face, in NbC, NbC at 2.2 Å"], "other_endings": [], "bonding": "shortest distance across 2.10 Å (C–Li, the film's atom first); contacts within 1.17 times their covalent radii and 0.7 Å of both atoms' shortest: C–Li 4.2 per nm² at 2.10–2.34 Å, Nb–O 1.4 per nm² at 2.26 Å, Nb–Li 13.9 per nm² at 2.79–3.14 Å", "structure": {"cell_A": [[3.228, 0.0, 0.0], [0.0, 22.362, 0.0], [0.0, 0.0, 44.8]], "symbols": "Li O Li Li O Li Li O Li Li O Li Li O Li Li O Li Li O Li Li O Li Li O Li Li O Li Li O Li Li O Li Li O Li Li O Li Li O Li Li O Li Li O Li Li O Li Li O Li Li O Li Li O Li Li O Li Li O Li Li O Li Li O Li Li O Li Li O Li Li O Li Li O Li Li O Li Li O Li Li O Li Li O Li Li O Li Li O Li Li O Li Li O Li Li O Li Li O Li Li O Li Li O Li Li O Li Li O Li Li O Li Li O Li Li O Li Li O Li Li O Li Li O Li Li O Li Li O Li Li O Li Li O Li Li O Li Li O Li Li O Li Nb C Nb C Nb C Nb C Nb C Nb C Nb C Nb C Nb C Nb C Nb C Nb C Nb C Nb C Nb C Nb C Nb C Nb C Nb C Nb C Nb C Nb C Nb C Nb C Nb C Nb C Nb C Nb C Nb C Nb C Nb C Nb C Nb C Nb C Nb C Nb C Nb C Nb C Nb C Nb C Nb C Nb C", "substrate_atoms": 168, "positions_from_the_learned_potential_A": [[0.0, 1.86, 7.09], [1.62, 2.79, 7.71], [1.62, 0.93, 8.37], [1.61, 2.79, 9.68], [1.62, 0.93, 10.34], [0.0, 1.86, 10.99], [1.61, 0.93, 12.29], [3.23, 1.86, 12.95], [1.61, 2.8, 13.61], [3.23, 1.86, 14.93], [1.61, 2.8, 15.59], [1.61, 0.93, 16.25], [1.61, 2.8, 17.56], [1.61, 0.93, 18.22], [3.23, 1.86, 18.88], [1.61, 0.96, 20.23], [3.23, 1.86, 20.91], [1.61, 2.85, 21.54], [3.23, 2.06, 22.85], [3.22, 22.12, 24.23], [1.61, 1.08, 24.43], [1.62, 4.66, 7.09], [0.0, 5.59, 7.71], [0.0, 3.73, 8.37], [0.0, 5.59, 9.68], [0.0, 3.73, 10.34], [1.61, 4.66, 10.99], [3.23, 3.73, 12.29], [1.61, 4.66, 12.95], [0.0, 5.59, 13.61], [1.61, 4.66, 14.93], [0.0, 5.59, 15.59], [3.23, 3.73, 16.25], [0.0, 5.59, 17.56], [0.0, 3.73, 18.22], [1.61, 4.66, 18.88], [3.23, 3.75, 20.22], [1.61, 4.69, 20.91], [3.23, 5.64, 21.52], [1.61, 4.8, 22.96], [1.61, 2.82, 23.46], [0.01, 3.88, 24.24], [0.0, 7.45, 7.09], [1.62, 8.38, 7.71], [1.62, 6.52, 8.37], [1.61, 8.38, 9.68], [1.62, 6.52, 10.34], [0.0, 7.45, 10.99], [1.61, 6.52, 12.29], [3.23, 7.45, 12.95], [1.61, 8.39, 13.61], [3.23, 7.45, 14.93], [1.61, 8.39, 15.59], [1.61, 6.52, 16.25], [1.61, 8.39, 17.56], [1.61, 6.52, 18.22], [3.23, 7.45, 18.88], [1.61, 6.54, 20.19], [0.0, 7.44, 20.84], [1.61, 8.42, 21.46], [3.23, 7.54, 22.81], [3.23, 5.72, 23.71], [1.61, 6.85, 24.29], [1.62, 10.25, 7.09], [0.0, 11.18, 7.71], [0.0, 9.32, 8.37], [0.0, 11.18, 9.68], [0.0, 9.32, 10.34], [1.61, 10.25, 10.99], [3.23, 9.32, 12.29], [1.61, 10.25, 12.95], [0.0, 11.18, 13.61], [1.61, 10.25, 14.93], [0.0, 11.18, 15.59], [3.23, 9.32, 16.25], [0.0, 11.18, 17.56], [0.0, 9.32, 18.22], [1.61, 10.25, 18.88], [3.23, 9.32, 20.16], [1.61, 10.25, 20.78], [3.23, 11.19, 21.4], [1.61, 10.34, 22.7], [1.61, 8.51, 23.35], [3.23, 9.48, 23.89], [0.0, 13.04, 7.09], [1.62, 13.98, 7.71], [1.62, 12.11, 8.37], [1.61, 13.97, 9.68], [1.62, 12.11, 10.34], [0.0, 13.04, 10.99], [1.61, 12.11, 12.29], [3.23, 13.04, 12.95], [1.61, 13.98, 13.61], [3.23, 13.04, 14.93], [1.61, 13.98, 15.59], [1.61, 12.11, 16.25], [1.61, 13.98, 17.56], [1.61, 12.11, 18.22], [3.23, 13.04, 18.88], [1.61, 12.11, 20.13], [0.0, 13.03, 20.75], [1.61, 13.95, 21.39], [3.22, 13.0, 22.66], [3.23, 11.24, 23.34], [1.61, 12.15, 24.02], [1.62, 15.84, 7.09], [0.0, 16.77, 7.71], [0.0, 14.91, 8.37], [0.0, 16.77, 9.68], [0.0, 14.91, 10.34], [1.61, 15.84, 10.99], [3.23, 14.91, 12.29], [1.61, 15.84, 12.95], [0.0, 16.77, 13.61], [1.61, 15.84, 14.93], [0.0, 16.77, 15.59], [3.23, 14.91, 16.25], [0.0, 16.77, 17.56], [3.23, 14.91, 18.22], [1.61, 15.84, 18.88], [0.0, 14.9, 20.15], [1.61, 15.83, 20.8], [3.23, 16.7, 21.46], [1.61, 15.74, 22.76], [1.61, 13.9, 23.27], [3.23, 14.71, 23.93], [0.0, 18.63, 7.09], [1.62, 19.57, 7.71], [1.62, 17.7, 8.37], [1.61, 19.56, 9.68], [1.62, 17.7, 10.34], [0.0, 18.63, 10.99], [1.61, 17.7, 12.29], [3.23, 18.64, 12.95], [1.61, 19.57, 13.61], [3.23, 18.64, 14.93], [1.61, 19.57, 15.59], [1.61, 17.7, 16.25], [1.61, 19.57, 17.56], [1.61, 17.7, 18.22], [3.23, 18.64, 18.88], [1.61, 17.69, 20.19], [3.23, 18.62, 20.84], [1.61, 19.52, 21.56], [0.0, 18.45, 22.82], [3.23, 16.61, 23.44], [1.61, 17.44, 24.22], [1.62, 21.43, 7.09], [0.0, 22.36, 7.71], [0.0, 20.5, 8.37], [0.0, 22.36, 9.68], [0.0, 20.5, 10.34], [1.61, 21.43, 10.99], [3.23, 20.5, 12.29], [1.61, 21.43, 12.95], [0.0, 22.36, 13.61], [1.61, 21.43, 14.93], [0.0, 22.36, 15.59], [3.23, 20.5, 16.25], [0.0, 22.36, 17.56], [0.0, 20.5, 18.22], [1.61, 21.43, 18.88], [3.23, 20.45, 20.23], [1.61, 21.47, 20.97], [0.0, 22.34, 21.46], [1.61, 21.29, 23.2], [1.61, 19.39, 23.45], [0.0, 20.09, 24.27], [1.61, 20.27, 37.51], [3.22, 21.86, 37.71], [3.22, 21.86, 35.4], [1.61, 20.26, 35.46], [1.6, 20.26, 33.21], [3.22, 21.86, 33.21], [3.22, 21.86, 30.92], [1.6, 20.27, 30.97], [1.6, 20.35, 28.74], [3.22, 21.86, 28.66], [3.22, 21.89, 26.39], [1.6, 20.26, 26.41], [1.61, 17.07, 37.51], [3.22, 18.67, 37.71], [3.22, 18.67, 35.4], [1.61, 17.07, 35.46], [1.6, 17.07, 33.21], [3.22, 18.67, 33.21], [3.21, 18.67, 30.93], [1.6, 17.07, 31.0], [1.6, 17.07, 28.79], [3.22, 18.69, 28.74], [3.22, 18.67, 26.72], [1.6, 17.09, 26.49], [1.61, 13.88, 37.51], [3.22, 15.47, 37.71], [3.22, 15.47, 35.4], [1.61, 13.87, 35.46], [1.6, 13.87, 33.21], [3.22, 15.47, 33.21], [3.22, 15.48, 30.93], [1.6, 13.87, 30.99], [1.6, 13.87, 28.77], [3.22, 15.48, 28.72], [3.22, 15.5, 26.68], [1.6, 13.88, 26.43], [1.61, 10.68, 37.51], [3.22, 12.28, 37.71], [3.22, 12.28, 35.4], [1.61, 10.68, 35.46], [1.6, 10.68, 33.21], [3.22, 12.28, 33.21], [3.21, 12.27, 30.93], [1.6, 10.67, 30.99], [1.6, 10.7, 28.78], [3.22, 12.28, 28.71], [3.22, 12.27, 26.66], [1.6, 10.66, 26.45], [1.61, 7.49, 37.51], [3.22, 9.08, 37.71], [3.22, 9.08, 35.4], [1.61, 7.48, 35.46], [1.6, 7.48, 33.21], [3.22, 9.08, 33.21], [3.21, 9.08, 30.93], [1.6, 7.48, 30.99], [1.6, 7.41, 28.75], [3.22, 9.06, 28.73], [3.22, 9.07, 26.71], [1.6, 7.46, 26.45], [1.61, 4.29, 37.51], [3.22, 5.89, 37.71], [3.22, 5.89, 35.4], [1.61, 4.29, 35.46], [1.6, 4.29, 33.21], [3.22, 5.89, 33.21], [3.21, 5.88, 30.92], [1.6, 4.28, 30.99], [1.6, 4.34, 28.76], [3.22, 5.87, 28.68], [3.22, 5.85, 26.58], [1.6, 4.26, 26.44], [1.61, 1.1, 37.51], [3.22, 2.69, 37.71], [3.22, 2.69, 35.4], [1.61, 1.09, 35.46], [1.6, 1.1, 33.21], [3.22, 2.69, 33.21], [3.21, 2.69, 30.94], [1.6, 1.09, 30.99], [1.6, 1.01, 28.77], [3.22, 2.68, 28.76], [3.22, 2.69, 26.75], [1.6, 1.13, 26.5]], "relaxed_positions_A": [[0.0, 1.86, 7.09], [1.62, 2.79, 7.71], [1.62, 0.93, 8.37], [1.61, 2.79, 9.68], [1.62, 0.93, 10.34], [0.0, 1.86, 10.99], [1.61, 0.93, 12.29], [3.23, 1.86, 12.95], [1.61, 2.8, 13.61], [3.23, 1.86, 14.93], [1.61, 2.8, 15.59], [1.61, 0.93, 16.25], [1.61, 2.8, 17.56], [1.61, 0.93, 18.22], [3.23, 1.86, 18.88], [1.61, 0.95, 20.25], [3.23, 1.86, 20.94], [1.61, 2.85, 21.58], [3.23, 2.02, 22.92], [3.22, 22.12, 24.26], [1.61, 1.03, 24.5], [1.62, 4.66, 7.09], [0.0, 5.59, 7.71], [0.0, 3.73, 8.37], [0.0, 5.59, 9.68], [0.0, 3.73, 10.34], [1.61, 4.66, 10.99], [3.23, 3.73, 12.29], [1.61, 4.66, 12.95], [0.0, 5.59, 13.61], [1.61, 4.66, 14.93], [0.0, 5.59, 15.59], [3.23, 3.73, 16.25], [0.0, 5.59, 17.56], [0.0, 3.73, 18.22], [1.61, 4.66, 18.88], [3.23, 3.75, 20.24], [1.61, 4.68, 20.92], [3.23, 5.63, 21.55], [1.62, 4.82, 23.01], [1.62, 2.82, 23.53], [0.01, 3.89, 24.26], [0.0, 7.45, 7.09], [1.62, 8.38, 7.71], [1.62, 6.52, 8.37], [1.61, 8.38, 9.68], [1.62, 6.52, 10.34], [0.0, 7.45, 10.99], [1.61, 6.52, 12.29], [3.23, 7.45, 12.95], [1.61, 8.39, 13.61], [3.23, 7.45, 14.93], [1.61, 8.39, 15.59], [1.61, 6.52, 16.25], [1.61, 8.39, 17.56], [1.61, 6.52, 18.22], [3.23, 7.45, 18.88], [1.61, 6.53, 20.2], [0.0, 7.44, 20.84], [1.61, 8.42, 21.47], [3.23, 7.53, 22.83], [3.23, 5.73, 23.7], [1.61, 6.85, 24.31], [1.62, 10.25, 7.09], [0.0, 11.18, 7.71], [0.0, 9.32, 8.37], [0.0, 11.18, 9.68], [0.0, 9.32, 10.34], [1.61, 10.25, 10.99], [3.23, 9.32, 12.29], [1.61, 10.25, 12.95], [0.0, 11.18, 13.61], [1.61, 10.25, 14.93], [0.0, 11.18, 15.59], [3.23, 9.32, 16.25], [0.0, 11.18, 17.56], [0.0, 9.32, 18.22], [1.61, 10.25, 18.88], [3.23, 9.32, 20.17], [1.61, 10.25, 20.79], [3.23, 11.19, 21.4], [1.62, 10.34, 22.72], [1.62, 8.51, 23.37], [3.23, 9.48, 23.93], [0.0, 13.04, 7.09], [1.62, 13.98, 7.71], [1.62, 12.11, 8.37], [1.61, 13.97, 9.68], [1.62, 12.11, 10.34], [0.0, 13.04, 10.99], [1.61, 12.11, 12.29], [3.23, 13.04, 12.95], [1.61, 13.98, 13.61], [3.23, 13.04, 14.93], [1.61, 13.98, 15.59], [1.61, 12.11, 16.25], [1.61, 13.98, 17.56], [1.61, 12.11, 18.22], [3.23, 13.04, 18.88], [1.61, 12.11, 20.14], [0.0, 13.03, 20.75], [1.61, 13.96, 21.4], [3.23, 13.0, 22.66], [3.23, 11.24, 23.35], [1.61, 12.15, 24.03], [1.62, 15.84, 7.09], [0.0, 16.77, 7.71], [0.0, 14.91, 8.37], [0.0, 16.77, 9.68], [0.0, 14.91, 10.34], [1.61, 15.84, 10.99], [3.23, 14.91, 12.29], [1.61, 15.84, 12.95], [0.0, 16.77, 13.61], [1.61, 15.84, 14.93], [0.0, 16.77, 15.59], [3.23, 14.91, 16.25], [0.0, 16.77, 17.56], [3.23, 14.91, 18.22], [1.61, 15.84, 18.88], [0.0, 14.9, 20.15], [1.61, 15.83, 20.8], [3.23, 16.71, 21.48], [1.61, 15.75, 22.77], [1.62, 13.91, 23.27], [3.23, 14.71, 23.94], [0.0, 18.63, 7.09], [1.62, 19.57, 7.71], [1.62, 17.7, 8.37], [1.61, 19.56, 9.68], [1.62, 17.7, 10.34], [0.0, 18.63, 10.99], [1.61, 17.7, 12.29], [3.23, 18.64, 12.95], [1.61, 19.57, 13.61], [3.23, 18.64, 14.93], [1.61, 19.57, 15.59], [1.61, 17.7, 16.25], [1.61, 19.57, 17.56], [1.61, 17.7, 18.22], [3.23, 18.64, 18.88], [1.61, 17.7, 20.2], [3.23, 18.62, 20.86], [1.61, 19.54, 21.6], [0.0, 18.45, 22.85], [3.23, 16.6, 23.47], [1.61, 17.43, 24.26], [1.62, 21.43, 7.09], [0.0, 22.36, 7.71], [0.0, 20.5, 8.37], [0.0, 22.36, 9.68], [0.0, 20.5, 10.34], [1.61, 21.43, 10.99], [3.23, 20.5, 12.29], [1.61, 21.43, 12.95], [0.0, 22.36, 13.61], [1.61, 21.43, 14.93], [0.0, 22.36, 15.59], [3.23, 20.5, 16.25], [0.0, 22.36, 17.56], [0.0, 20.5, 18.22], [1.61, 21.43, 18.88], [3.23, 20.46, 20.25], [1.61, 21.46, 20.97], [0.0, 22.32, 21.51], [1.62, 21.31, 23.3], [1.62, 19.39, 23.5], [0.0, 20.11, 24.31], [1.61, 20.27, 37.55], [3.22, 21.86, 37.76], [3.22, 21.86, 35.44], [1.61, 20.27, 35.5], [1.61, 20.27, 33.25], [3.22, 21.86, 33.25], [3.22, 21.87, 31.01], [1.6, 20.26, 31.04], [1.6, 20.36, 28.81], [3.22, 21.87, 28.75], [3.22, 21.9, 26.51], [1.6, 20.27, 26.53], [1.61, 17.07, 37.55], [3.22, 18.67, 37.76], [3.22, 18.67, 35.44], [1.61, 17.07, 35.5], [1.61, 17.07, 33.25], [3.22, 18.67, 33.25], [3.22, 18.66, 31.0], [1.6, 17.08, 31.06], [1.6, 17.05, 28.85], [3.22, 18.69, 28.8], [3.21, 18.67, 26.76], [1.6, 17.1, 26.58], [1.61, 13.88, 37.55], [3.22, 15.47, 37.76], [3.22, 15.47, 35.44], [1.61, 13.88, 35.5], [1.61, 13.88, 33.25], [3.22, 15.47, 33.25], [3.22, 15.5, 31.0], [1.6, 13.88, 31.05], [1.6, 13.88, 28.84], [3.22, 15.47, 28.79], [3.22, 15.51, 26.73], [1.6, 13.88, 26.54], [1.61, 10.68, 37.55], [3.22, 12.28, 37.76], [3.22, 12.28, 35.44], [1.61, 10.68, 35.5], [1.61, 10.68, 33.25], [3.22, 12.28, 33.25], [3.21, 12.25, 31.0], [1.6, 10.68, 31.05], [1.6, 10.7, 28.85], [3.22, 12.29, 28.78], [3.22, 12.27, 26.72], [1.6, 10.67, 26.56], [1.61, 7.49, 37.55], [3.22, 9.08, 37.76], [3.22, 9.08, 35.44], [1.61, 7.49, 35.5], [1.61, 7.49, 33.25], [3.22, 9.08, 33.25], [3.22, 9.1, 31.01], [1.6, 7.49, 31.05], [1.6, 7.42, 28.83], [3.22, 9.07, 28.79], [3.21, 9.07, 26.76], [1.6, 7.47, 26.55], [1.61, 4.3, 37.55], [3.22, 5.89, 37.76], [3.22, 5.89, 35.44], [1.61, 4.29, 35.5], [1.61, 4.29, 33.25], [3.22, 5.89, 33.25], [3.22, 5.88, 31.0], [1.6, 4.28, 31.05], [1.6, 4.35, 28.84], [3.22, 5.89, 28.78], [3.22, 5.86, 26.66], [1.6, 4.26, 26.55], [1.61, 1.1, 37.55], [3.22, 2.69, 37.76], [3.22, 2.7, 35.44], [1.61, 1.1, 35.5], [1.61, 1.1, 33.25], [3.22, 2.7, 33.25], [3.22, 2.69, 31.01], [1.6, 1.1, 31.05], [1.6, 1.01, 28.83], [3.22, 2.69, 28.81], [3.21, 2.7, 26.79], [1.6, 1.14, 26.6]], "largest_force_eV_per_A": 0.053}, "notes_on_the_results": {"known_limit": "Against measurements of liquid metals on crystals with a gap, this method's works of separation did worse than predicting no change. They are those of ideal, clean faces, and can be many times the measured ones, above all on diamond, SiC and nitrides. Our DFT code often warns that a k-mesh, which is shifted off Γ, lacks the crystal's symmetry. For 107 bulk crystals with that warning, the HSE06 gaps were within 0.1 eV of VASP's. Its effect on the slabs is untested. "}, "run_times": ["structure search with the learned potential PET-MAD and D3 (252 atoms): 549 s on 16 vCPUs (AMD EPYC).", "r²SCAN+rVV10 potentials and edges of a bulk crystal in our DFT code (3 atoms): 4 s on 16 vCPUs (AMD EPYC).", "HSE06 band edges of a bulk crystal in our DFT code (3 atoms): 4 s on 16 vCPUs (AMD EPYC).", "r²SCAN+rVV10 relaxation of a slab in our DFT code, 3 runs (84 to 252 atoms): 111 to 3,626 s each on 16 vCPUs (AMD EPYC, Intel Xeon).", "r²SCAN+rVV10 single point of a slab in our DFT code (252 atoms): 971 s on 60 vCPUs (Intel Xeon).", "r²SCAN+rVV10 single point of a slab in our DFT code, 2 runs (84 to 168 atoms): 78 to 89 s each on 16 vCPUs (AMD EPYC, Intel Xeon)."]}